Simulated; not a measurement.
{"material": "amorphous Ge₁₄Si₁₁Se₇₅", "family": "chalcogenide glasses", "design": {"Ge": 14, "As": 0, "Sb": 0, "Si": 11, "Ga": 0, "chalcogens": {"Se": 100}}, "nominal_atomic_percent": {"Ge": 14, "Si": 11, "Se": 75.0}, "method": "One small cell of this glass, which a learned potential quenched from the melt. r²SCAN-D3 in the DFT code relaxed the atoms without spin, in a cell whose volume the potential had set, and HSE06 was run on the result. A gap lies between a cell's highest filled and lowest empty levels at Γ. The gap without tail states leaves about four orbitals per hundred atoms out of each band. The formation energy is from the elements' crystals, with no correction. The quench is many orders of magnitude faster than any real melt's, and the glass has no hydrogen or pores, so a deposited film may be denser or lighter. This composition may crystallise or unmix when it is really melted. In tests r²SCAN-D3 lowered the potential's resting cells by 20 to 75 meV/atom, so the potential's structures are approximate.", "check_against_measurements": "None of these values has been checked against measurements.", "atoms_in_the_cell": {"Ge": 11, "Se": 60, "Si": 9}, "shows_crystalline_order": false, "formation_energy_ev_per_atom": -0.181, "r2scan_gap_ev": 1.01, "r2scan_gap_without_tail_states_ev": 1.601, "hse06_gap_ev": 1.519, "hse06_gap_without_tail_states_ev": 2.198, "relaxation": {"converged": true, "steps": 46, "energy_change_ev": -2.526, "largest_force_left_ev_per_angstrom": 0.036}, "structure_from_the_learned_potential": {"cubic_cell_side_angstrom": 13.862, "positions_angstrom": {"Ge": [[7.281, 8.923, 13.679], [12.469, 11.476, 9.165], [13.154, 7.101, 0.195], [0.4, 2.163, 5.455], [7.983, 3.083, 5.072], [7.996, 9.894, 6.286], [11.18, 2.355, 11.762], [7.535, 4.416, 8.4], [0.774, 12.724, 6.841], [11.238, 3.289, 3.773], [1.127, 10.125, 13.554]], "Se": [[2.713, 11.611, 0.803], [7.254, 2.775, 12.836], [11.659, 6.227, 1.859], [13.184, 11.684, 13.322], [3.144, 8.776, 3.757], [12.227, 3.262, 5.944], [6.254, 3.168, 1.101], [10.835, 1.065, 3.021], [9.01, 2.994, 7.205], [12.692, 11.879, 1.761], [2.262, 3.535, 4.85], [4.405, 10.299, 11.818], [7.738, 0.873, 4.182], [6.372, 6.949, 3.421], [8.219, 10.175, 11.874], [10.74, 9.935, 4.164], [8.156, 5.832, 0.305], [5.87, 2.998, 9.365], [2.413, 9.848, 5.709], [12.84, 4.228, 2.274], [10.502, 12.191, 10.277], [11.756, 8.219, 12.473], [6.022, 10.091, 1.449], [13.251, 2.619, 10.668], [12.562, 9.133, 8.875], [6.769, 6.153, 6.964], [10.894, 4.568, 12.51], [1.961, 11.563, 8.554], [5.616, 3.433, 5.21], [9.717, 1.629, 1.02], [1.683, 11.906, 4.798], [4.872, 13.838, 6.636], [1.072, 1.132, 7.457], [5.709, 3.969, 11.478], [0.529, 12.353, 10.26], [9.141, 8.931, 8.132], [5.645, 10.134, 6.465], [4.193, 0.676, 12.975], [0.445, 0.83, 3.466], [13.308, 6.095, 9.796], [9.205, 4.544, 3.668], [6.444, 12.371, 9.519], [2.474, 3.115, 1.161], [6.053, 13.203, 13.529], [4.166, 0.514, 3.015], [8.631, 5.799, 9.978], [9.231, 1.754, 10.556], [12.335, 12.239, 6.906], [11.373, 0.73, 13.455], [0.735, 8.518, 1.388], [6.264, 6.85, 13.139], [4.606, 7.184, 4.777], [10.863, 10.356, 1.862], [8.61, 8.824, 4.274], [10.419, 0.356, 9.069], [0.619, 5.316, 13.163], [9.125, 7.912, 0.952], [5.723, 8.339, 9.601], [8.498, 12.203, 6.368], [1.482, 8.897, 11.495]], "Si": [[4.803, 11.294, 13.815], [4.372, 1.873, 1.038], [12.978, 4.702, 11.572], [5.607, 1.184, 4.821], [7.593, 7.374, 8.707], [6.38, 12.161, 7.216], [6.348, 10.317, 10.58], [13.292, 8.177, 10.808], [2.352, 2.039, 3.149]]}}, "structure_relaxed_by_dft": {"cubic_cell_side_angstrom": 13.862, "positions_angstrom": {"Ge": [[7.388, 9.024, 13.599], [12.748, 11.39, 9.063], [13.119, 7.042, 0.315], [0.353, 2.19, 5.055], [7.759, 3.13, 5.076], [7.73, 9.709, 6.037], [11.43, 2.404, 11.887], [7.431, 4.327, 8.557], [1.242, 12.776, 6.772], [10.999, 3.269, 3.672], [0.857, 10.136, 13.527]], "Se": [[2.443, 11.648, 0.637], [6.827, 3.582, 13.162], [11.875, 6.306, 2.211], [12.81, 11.517, 13.2], [2.653, 8.302, 3.793], [12.149, 3.043, 5.79], [5.845, 3.832, 1.416], [10.622, 0.982, 3.18], [8.605, 2.717, 7.251], [12.389, 11.996, 1.622], [1.916, 3.76, 4.066], [4.422, 11.327, 11.602], [7.559, 0.945, 4.078], [6.076, 6.986, 3.83], [8.139, 10.774, 12.167], [10.656, 9.634, 4.087], [8.378, 6.193, 0.597], [6.016, 2.804, 9.8], [1.326, 9.693, 5.028], [12.326, 3.997, 1.889], [10.578, 12.012, 9.733], [11.835, 7.977, 12.381], [5.287, 9.141, 0.952], [13.609, 2.564, 10.937], [12.754, 9.022, 8.905], [6.197, 6.035, 7.491], [11.084, 4.711, 12.305], [2.298, 11.936, 8.722], [5.397, 3.554, 5.12], [9.72, 1.04, 1.033], [2.372, 11.887, 4.921], [5.058, 0.145, 6.853], [1.51, 1.288, 6.909], [5.186, 4.159, 11.469], [0.61, 12.52, 10.245], [9.009, 8.797, 7.864], [5.429, 10.178, 6.577], [6.135, 0.491, 13.748], [0.306, 0.741, 3.162], [0.015, 6.013, 9.873], [9.077, 4.677, 3.869], [6.898, 12.45, 9.328], [2.608, 2.124, 0.514], [6.007, 12.342, 1.128], [4.087, 0.61, 3.119], [8.806, 5.763, 9.813], [9.684, 1.677, 10.412], [12.849, 12.059, 6.761], [11.724, 0.847, 13.644], [0.41, 8.699, 1.48], [7.27, 6.973, 12.478], [4.238, 7.193, 5.205], [10.303, 11.239, 2.414], [8.192, 8.603, 4.008], [10.782, 0.346, 8.862], [0.715, 5.316, 13.45], [9.289, 8.375, 1.017], [5.888, 8.499, 10.045], [8.388, 12.005, 5.889], [1.62, 8.947, 11.609]], "Si": [[4.535, 11.036, 13.848], [4.803, 1.792, 1.182], [13.277, 4.713, 11.65], [5.507, 1.275, 4.934], [7.522, 7.391, 8.792], [6.455, 12.135, 7.076], [6.427, 10.65, 10.685], [13.518, 8.067, 10.834], [2.133, 1.964, 2.721]]}}, "run_times": ["a learned potential's quench at 0.5 K/ps in LAMMPS, 4 melts to a run, 4 runs (400 atoms): 5,060 to 5,116 s each on 4 vCPUs (AMD EPYC).", "a learned potential's quench of 6 small cells in LAMMPS (80 atoms): 242 s on 4 vCPUs (AMD EPYC).", "r²SCAN-D3 relaxation, 6 runs (80 atoms): 177 to 484 s each on 16 vCPUs (AMD EPYC, Intel Xeon).", "r²SCAN-D3 single point, 6 runs (80 atoms): 11 to 23 s each on 16 vCPUs (AMD EPYC, Intel Xeon).", "HSE06 single point, 6 runs (80 atoms): 39 to 93 s each on 16 vCPUs (AMD EPYC, Intel Xeon)."]}